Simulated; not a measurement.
{"property": "local vibrational modes of a defect", "host": "silicon", "formula": "Si", "defect": "Sn on a site of Si paired with an interstitial C", "symbol": "Sn_Si–C_i", "charge": "+1", "space_group_of_the_host": "Fd-3m", "series": ["Local modes of an interstitial C paired with another defect, in silicon", "Local modes of Sn_Si–C_i in silicon, by charge", "Local modes of Sn_Si–C_i(+1) across hosts"], "method": "Every value is calculated by DFT, and not measured, in the plane-wave PAW program VASP 6.6.1, and is in the meta-GGA r²SCAN unless it's under another method's name. The cell has 216 sites, on the lattice of r²SCAN in our DFT code, with one mean-value k-point, a cutoff of 500 eV and the PAW files C_GW_new, Si and Sn_d. Its charge has a uniform background, and its forces no correction for that. Each run began with a rough one in PBEsol, from neutral atoms, whose mismatch in charge can set off a BRMIX warning there. The form and spin that it starts from were the lowest at this charge in HSE06, in a search of many sites, shapes and spins in our DFT code, on an earlier build, in which this charge is stable for some Fermi levels. That leaves out states whose carrier spreads into the host's bands. Such a search misses a lower form in about 4% of cases. r²SCAN relaxed that start, and moved the light atom (C#1) by ±0.02 Å along three axes. The other force constants began as the perfect supercell's in r²SCAN, with guessed springs for new bonds. Those that a local mode needs were then calculated, by further moves along it, until at least 95% of it lay along calculated moves. That analysis is by our own code. To compare methods, r²SCAN, the screened hybrid HSE06 and the GGAs PBEsol and RPBE were each set to relax the defect in a cell of 64 sites with one k-point, and to move it there along the highest of those modes, up to three (only the highest of a degenerate set), allowing for a small change in their shape. All keep that one lattice. Each method's own would change its values. There is no dispersion term, spin–orbit coupling, temperature or zero-point expansion of the lattice.", "lab_check": "For modes of heavier atoms, r²SCAN passed a check against 45 measured lines in semiconductors, with none in an oxide. It found no mode for one. Its harmonic values of the rest were 2.0% off on average and 9% at worst, and its changes between defects in one host were 8% off, with the right sign in 269 of the 270 that were over 3%. HSE06 was about 2% off, and PBEsol and RPBE 3 to 4% too low. Over both H and heavier atoms, 45 isotope shifts were 4.6% off. Most of the measured lines were read in abstracts, reviews and tables, and no mode in a gap of the host's bands was among them.", "known_error": "In four defects in silicon, a 2×2×2 k-mesh changed the local modes in this cell by at most 1.3%. But it changed the two of H beside Pt by 6% and 25%, and H beside Ag didn't converge on it, so a defect with a deep level and a soft bond can be much further off. Harder PAW files at 950 eV changed 115 defects' modes by 0.5% on average and 7% at most. Moving every atom changed three defects' by at most 0.2%. A mode near a band's edge can count as local in one cell and not in another, and one can be missed if it's weakly localised, above all in a gap, or if it lies mostly on a displaced neighbour. Under 1,000 cm⁻¹ HSE06's values, which come from its forces, are now and then rough. ", "definitions": "A local mode here lies outside the perfect crystal's phonon bands (over 1% above their top, or in a gap and 2.5% clear of them), and has at least 30% of its kinetic energy on the light atoms and their neighbours. The defect's other atoms may have modes of their own, which are given apart, and only where they were calculated and lie over 2% above the bands. The point group is that of the atoms within about 3 Å of the defect, to 0.05 Å. Modes that it makes degenerate are given as one, at their mean, since the cell's shape and its k-points can split them, and can lower the point group too. Wavenumbers are harmonic unless they're called anharmonic, and are for each element's commonest isotope. Whether a mode shows in infrared absorption or Raman scattering isn't calculated. A light atom's force constants and own wavenumbers are with every other atom held, along its three principal axes, and aren't lines of a spectrum. Its quartiles are those of the wavenumbers among which its kinetic energy along that axis is shared once all atoms move. Inside the host's bands these are rough, since they rest mostly on the perfect crystal's force constants, and are no sharp lines. A small v is a vacancy.", "structure_in_r²SCAN": {"shape": "One C lies between the sites, with 3 Si at 1.78 to 1.83 Å. One Sn lies 0.31 Å from a 4-fold site of Si, with 5 Si at 2.55 to 3.24 Å. Those two atoms are 3.88 Å apart. Of the host's other atoms, these have drawn apart: Si–Si from 2.36 to 3.17 Å.", "point_group": "Cs", "atoms_Å": {"C#1": "0.000 0.000 0.000", "Si#2": "0.371 -0.373 1.698", "Si#3": "-1.232 1.233 -0.518", "Si#4": "1.204 -1.203 -0.661", "Sn#5": "2.625 -2.626 1.135"}, "largest_force_left_eV/Å": 0.008}, "electrons_in_r²SCAN": {"net_spin_μB": 1, "moments_in_the_atoms'_spheres_μB": {"C#1": 0.32}, "least_gap_within_one_spin_at_the_k_point_eV": 0.51, "energies_of_other_net_spins_above_it_unrelaxed_with_64_sites_and_one_k_point_eV": {"3 μB": 0.86}}, "top_of_the_host's_phonon_bands_in_r²SCAN": "519 cm⁻¹, from the force constants of a perfect cell of 216 sites.", "local_modes": [{"r²SCAN_wavenumber_cm⁻¹": 988, "degeneracy": 1, "lies": "90% above the host's phonon bands", "shares_of_its_kinetic_energy": {"C#1": 0.82, "Si#3": 0.07, "Si#2": 0.07, "Si#4": 0.04}, "moves_for_a_longest_of_1": {"C#1": "0.63 -0.63 0.45", "Si#2": "-0.04 0.04 -0.18", "Si#3": "-0.14 0.14 -0.05", "Si#4": "-0.09 0.09 0.04"}, "changes_of_bonds_with_those_moves": {"C#1–Si#2": -0.88, "C#1–Si#3": 1.18, "C#1–Si#4": -0.81}, "direction_of_C#1's_move": "8° from a ⟨111⟩ direction", "isotopes_in_r²SCAN": [{"change": "¹³C in place of ¹²C at C#1", "wavenumber_cm⁻¹": 957, "shift_cm⁻¹": -31.7}], "by_method_with_64_sites_and_one_k_point_cm⁻¹": {"r²SCAN": 987, "HSE06": 991, "PBEsol": 992, "RPBE": 989}, "methods'_range_as_%_of_their_mean": 0.6}, {"r²SCAN_wavenumber_cm⁻¹": 794, "degeneracy": 1, "lies": "53% above the host's phonon bands", "shares_of_its_kinetic_energy": {"C#1": 0.72, "Si#2": 0.18, "Si#4": 0.08}, "moves_for_a_longest_of_1": {"C#1": "0.34 -0.34 -0.88", "Si#2": "0.05 -0.05 0.32", "Si#3": "-0.06 0.06 -0.01", "Si#4": "-0.14 0.14 0.10"}, "changes_of_bonds_with_those_moves": {"C#1–Si#2": 1.02, "C#1–Si#3": 0.3, "C#1–Si#4": -0.98}, "direction_of_C#1's_move": "26° from a ⟨111⟩ direction", "isotopes_in_r²SCAN": [{"change": "¹³C in place of ¹²C at C#1", "wavenumber_cm⁻¹": 772, "shift_cm⁻¹": -22.5}, {"change": "³⁰Si in place of ²⁸Si at Si#2", "wavenumber_cm⁻¹": 789, "shift_cm⁻¹": -4.7}], "by_method_with_64_sites_and_one_k_point_cm⁻¹": {"r²SCAN": 812, "HSE06": 818, "PBEsol": 780, "RPBE": 777}, "methods'_range_as_%_of_their_mean": 5.2}], "light_atoms_in_r²SCAN": [{"atom": "C#1", "neighbours_Å": {"Si#2": 1.777, "Si#3": 1.819, "Si#4": 1.826}, "principal_axes": [{"axis": "0.64 -0.64 0.42", "force_constant_eV/Å²": 35.8, "own_wavenumber_cm⁻¹": 901, "quartiles_cm⁻¹": [990, 990, 990]}, {"axis": "-0.30 0.30 0.91", "force_constant_eV/Å²": 20.9, "own_wavenumber_cm⁻¹": 688, "quartiles_cm⁻¹": [410, 790, 790]}, {"axis": "0.71 0.71 0.00", "force_constant_eV/Å²": 3.72, "own_wavenumber_cm⁻¹": 290, "quartiles_cm⁻¹": [280, 280, 310]}]}], "bonds_by_method_with_64_sites_and_one_k_point_Å": {"mean from C#1 to Si#2, Si#3 and Si#4": {"r²SCAN": 1.805, "HSE06": 1.806, "PBEsol": 1.807, "RPBE": 1.811}}, "host_crystal": {"primitive_cell_Å": ["0.0000 2.7221 -2.7221", "-2.7221 -2.7221 0.0000", "0.0000 2.7221 2.7221"], "supercell_matrices": {"216 sites": [[-3, -6, -3], [-3, 0, 3], [-3, 0, -3]], "64 sites": [[-2, -4, -2], [-2, 0, 2], [-2, 0, -2]]}}, "run_times": ["r²SCAN relaxation, force constants and local modes, in VASP, in the main cell (217 atoms): 5,653 s on 32 vCPUs (Intel Xeon).", "r²SCAN relaxation and displacements, in VASP, in the small cell (65 atoms): 1,349 s on 16 vCPUs (AMD EPYC).", "HSE06 relaxation and displacements, in VASP, in the small cell (65 atoms): 609 s on 32 vCPUs (AMD EPYC).", "PBEsol relaxation and displacements, in VASP, in the small cell (65 atoms): 435 s on 16 vCPUs (AMD EPYC).", "RPBE relaxation and displacements, in VASP, in the small cell (65 atoms): 299 s on 16 vCPUs (Intel Xeon).", "r²SCAN single point at another spin, in VASP, in the small cell (65 atoms): 64 s on 16 vCPUs (AMD EPYC)."]}